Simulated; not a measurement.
{"material": "amorphous Al₇₀Si₂₄Ti₆ oxide", "family": "silicate, aluminate and oxynitride glasses", "design": {"Al": 70, "Mg": 0, "Sr": 0, "La": 0, "Y": 0, "Sc": 0, "Ta": 0, "Ti": 6, "nitrogen": 0}, "nominal_atomic_percent": {"Al": 26.41, "Si": 9.06, "Ti": 2.26, "O": 62.26}, "method": "One small cell of this glass, which a learned potential quenched from the melt. r²SCAN in the DFT code relaxed the atoms without spin, in a cell whose volume the potential had set, and HSE06 was run on the result. A gap lies between a cell's highest filled and lowest empty levels at Γ, so tail and defect states count. The formation energy is from the elements' crystals and O₂ and N₂ molecules, with no correction. The quench is many orders of magnitude faster than any real melt's, and the glass has no hydrogen or pores, so a deposited film may be denser or lighter. This composition may crystallise or unmix when it is really melted.", "check_against_measurements": "None of these values has been checked against measurements.", "atoms_in_the_cell": {"Al": 22, "O": 51, "Si": 8, "Ti": 1}, "shows_crystalline_order": false, "formation_energy_ev_per_atom": -3.052, "r2scan_gap_ev": 4.27, "hse06_gap_ev": 5.595, "relaxation": {"converged": true, "steps": 14, "energy_change_ev": -0.109, "largest_force_left_ev_per_angstrom": 0.014}, "structure_from_the_learned_potential": {"cubic_cell_side_angstrom": 10.08, "positions_angstrom": {"Al": [[7.996, 9.322, 0.935], [7.895, 4.951, 5.839], [3.66, 7.496, 8.147], [8.924, 4.873, 9.009], [9.92, 7.351, 5.938], [6.097, 6.316, 9.643], [0.518, 7.809, 9.365], [5.661, 3.263, 2.122], [5.306, 1.303, 9.848], [0.742, 2.006, 6.178], [2.941, 5.8, 10.066], [2.895, 2.874, 1.245], [1.151, 4.991, 6.564], [7.929, 2.266, 3.622], [2.337, 8.136, 2.126], [0.343, 1.385, 1.936], [6.629, 3.631, 8.412], [2.794, 7.859, 5.665], [4.787, 6.388, 2.299], [1.021, 3.208, 9.264], [8.14, 2.264, 0.494], [9.778, 4.246, 3.955]], "O": [[9.533, 7.566, 7.68], [7.799, 0.698, 4.387], [6.92, 7.309, 8.473], [8.657, 8.98, 9.439], [5.146, 3.472, 7.625], [2.388, 4.156, 0.092], [4.905, 6.965, 3.91], [7.308, 2.694, 1.969], [9.342, 3.292, 9.854], [1.277, 0.126, 2.693], [7.652, 9.352, 6.872], [9.501, 6.284, 0.003], [9.72, 2.582, 3.073], [6.814, 2.125, 9.367], [2.987, 3.049, 2.994], [4.769, 4.79, 5.364], [8.063, 3.812, 4.502], [5.366, 4.888, 1.813], [1.514, 6.73, 5.979], [9.785, 5.583, 2.708], [1.581, 0.701, 5.364], [3.71, 9.072, 1.554], [8.886, 0.781, 1.186], [1.426, 2.037, 0.702], [9.495, 8.823, 5.159], [6.158, 9.92, 0.643], [9.29, 1.243, 6.396], [3.115, 6.525, 1.663], [2.783, 4.597, 7.077], [2.096, 6.95, 9.006], [4.435, 6.035, 9.113], [6.824, 6.302, 5.693], [1.4, 2.011, 7.885], [4.539, 8.622, 9.141], [1.271, 9.45, 9.229], [4.288, 7.143, 6.394], [2.422, 8.48, 4.027], [0.426, 4.617, 8.155], [9.469, 5.692, 5.546], [2.819, 8.919, 7.085], [0.804, 7.746, 1.322], [0.758, 3.628, 5.386], [3.642, 2.541, 5.638], [7.955, 4.244, 7.437], [8.361, 7.871, 1.858], [3.66, 0.665, 3.851], [4.597, 2.376, 0.974], [3.874, 1.008, 8.914], [5.498, 2.551, 3.71], [7.103, 4.867, 9.638], [5.712, 7.363, 1.047]], "Si": [[5.276, 6.319, 5.334], [4.936, 8.761, 0.591], [2.168, 0.078, 4.028], [3.95, 2.254, 4.065], [9.543, 6.773, 1.624], [8.56, 0.006, 5.66], [4.068, 3.857, 6.512], [8.073, 8.33, 8.069]], "Ti": [[2.361, 0.319, 8.222]]}}, "structure_relaxed_by_dft": {"cubic_cell_side_angstrom": 10.08, "positions_angstrom": {"Al": [[8.022, 9.325, 0.912], [7.851, 5.003, 5.826], [3.662, 7.502, 8.165], [8.918, 4.9, 8.996], [9.916, 7.349, 5.881], [6.084, 6.31, 9.674], [0.511, 7.862, 9.336], [5.628, 3.238, 2.063], [5.287, 1.292, 9.755], [0.702, 2.024, 6.184], [2.926, 5.803, 10.073], [2.892, 2.858, 1.241], [1.148, 4.977, 6.52], [7.761, 2.284, 3.654], [2.34, 8.173, 2.125], [0.314, 1.41, 1.992], [6.613, 3.636, 8.432], [2.851, 7.792, 5.641], [4.74, 6.353, 2.319], [1.008, 3.21, 9.258], [8.142, 2.275, 0.486], [9.713, 4.241, 3.958]], "O": [[9.537, 7.56, 7.638], [7.727, 0.684, 4.388], [6.965, 7.294, 8.527], [8.735, 8.957, 9.428], [5.056, 3.396, 7.801], [2.38, 4.151, 0.088], [4.774, 6.835, 3.972], [7.287, 2.721, 1.932], [9.334, 3.32, 9.844], [1.277, 0.194, 2.792], [7.652, 9.348, 6.884], [9.518, 6.3, 10.078], [9.643, 2.59, 3.093], [6.836, 2.095, 9.338], [3.103, 3.038, 2.985], [5.074, 4.718, 5.567], [8.001, 3.843, 4.507], [5.263, 4.854, 1.781], [1.513, 6.714, 5.917], [9.77, 5.602, 2.695], [1.644, 0.694, 5.488], [3.71, 9.111, 1.551], [8.891, 0.789, 1.171], [1.396, 2.049, 0.743], [9.484, 8.842, 5.144], [6.176, 9.902, 0.613], [9.257, 1.256, 6.348], [3.086, 6.551, 1.669], [2.808, 4.612, 6.976], [2.088, 6.968, 9.024], [4.423, 6.036, 9.125], [6.898, 6.457, 5.639], [1.379, 2.046, 7.875], [4.577, 8.595, 9.157], [1.309, 9.487, 9.144], [4.31, 7.078, 6.432], [2.437, 8.502, 4.043], [0.42, 4.629, 8.127], [9.463, 5.674, 5.525], [2.839, 8.852, 7.061], [0.793, 7.81, 1.327], [0.747, 3.616, 5.353], [3.741, 2.557, 5.631], [7.897, 4.306, 7.434], [8.352, 7.876, 1.845], [3.694, 0.66, 3.902], [4.587, 2.329, 0.921], [3.851, 0.954, 8.838], [5.585, 2.524, 3.682], [7.092, 4.858, 9.666], [5.686, 7.347, 1.095]], "Si": [[5.335, 6.304, 5.39], [4.946, 8.753, 0.607], [2.194, 0.096, 4.111], [4.034, 2.237, 4.075], [9.552, 6.794, 1.616], [8.527, 0.006, 5.639], [4.122, 3.833, 6.566], [8.092, 8.321, 8.06]], "Ti": [[2.35, 0.326, 8.081]]}}, "run_times": ["a learned potential's quench at 7 K/ps in LAMMPS, 4 melts to a run, 4 runs (400 to 403 atoms): 4,121 to 5,022 s each on 4 vCPUs (AMD EPYC).", "a learned potential's quench of 6 small cells in LAMMPS (82 atoms): 229 s on 4 vCPUs (AMD EPYC).", "r²SCAN relaxation, 6 runs (77 to 82 atoms): 17 to 44 s each on 16 vCPUs (AMD EPYC, Intel Xeon).", "r²SCAN single point, 6 runs (77 to 82 atoms): 5 to 7 s each on 16 vCPUs (AMD EPYC).", "HSE06 single point, 6 runs (77 to 82 atoms): 12 to 38 s each on 16 vCPUs (AMD EPYC, Intel Xeon)."]}